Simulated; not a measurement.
{"formula": "Y5Rh5Ga", "space_group": "Cmcm", "property": "plasma frequency and Fermi velocity", "method": {"name": "r²SCAN", "program": "The DFT code and BoltzTraP2 26.3.1", "known_error": "In our tests on 28 metals, its plasma frequencies missed the measured ones by 13% in the median and were mostly too high, most of all in the magnets Fe and FeSn, at 1.7 and 2.6 times the measured."}, "notes": ["BoltzTraP2 interpolated the bands from 1569 irreducible k-points. The sums over the Fermi surface are at 300 K, without spin–orbit coupling. The plasma frequency is Drude's, unscreened. All electrons are taken to have one mean free path λ, which isn't calculated. Correlations that make electrons heavier are left out."], "structure": {"cell": {"a": 4.005, "b": 10.506, "c": 21.718}, "sites": [["Y", "4c", 0, 0.3088, 0.25], ["Y", "8f", 0, 0.0226, 0.1579], ["Y", "8f", 0, 0.3, 0.067], ["Rh", "4c", 0, 0.5844, 0.25], ["Rh", "8f", 0, 0.2549, 0.6541], ["Rh", "8f", 0, 0.4135, 0.5542], ["Ga", "4a", 0, 0, 0]], "relaxed_in": "r²SCAN", "starting_structure": "a guess, made by putting other elements into another crystal's structure, and relaxing or resizing it with learned potentials"}, "values": {"plasma_frequency_eV": 2.56, "rms_fermi_velocity_1e5_m_per_s": 3.2, "resistivity_times_mean_free_path_1e-16_ohm_m2": 26.3, "lowest_plasma_frequency_eV": 1.88, "highest_plasma_frequency_eV": 3.22, "resistivity_times_mean_free_path_along_best_axis_1e-16_ohm_m2": 17.4, "resistivity_times_mean_free_path_along_worst_axis_1e-16_ohm_m2": 48.9}, "ground_state": {"method": "r²SCAN", "program": "dft", "energy_above_hull_meV_per_atom": 37, "magnetic_order": "none"}, "notes_on_the_results": {"notes": ["The plasma frequency is 3.22 eV along a, 2.42 along b and 1.88 along c, with a root mean square of 2.56. On their own k-mesh, these sums have 0.51 states per eV and atom at the Fermi level.", "The resistivity times λ is 17.4 × 10⁻¹⁶ Ω m² along a, 27.8 along b and 48.9 along c, with a harmonic mean of 26.3."]}, "run_times": {"this_property": ["r²SCAN single point with band energies, 12 runs (22 atoms, 96 k-points): from 21 s (bands at 48 k-points) to 2.4 min (bands at 320 k-points) on 16 vCPUs (Intel Xeon), summing to 18 min.", "BoltzTraP2, band interpolation and Boltzmann transport, 5 runs (22 atoms, 12 bands): from 3 s (48 irreducible k-points) to 13 s (1,569 irreducible k-points) on 4 vCPUs (Intel Xeon), summing to 26 s.", "Together these used 4.9 vCPU-hours."]}}